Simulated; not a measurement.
{"reaction": "Zr(N(CH3)2)4 + CH3OH → Zr(N(CH3)2)3(CH3O) + HN(CH3)2", "what": "Protolysis in the gas: the CH3O of CH3OH takes the place of N(CH3)2 on Zr, and that leaves with its H.", "about": "One reaction of two uncharged molecules in the gas. The first is a precursor for atomic layer or chemical vapour deposition, a fragment of one or the product of its earlier exchanges, and the other a co-reactant, etchant, by-product or radical that it may meet. Such reactions run where doses overlap, and are only analogues of those on a surface. The reaction was listed by rule, so the same pair may react faster in another way, and its molecules may never have been made. Each is taken as a monomer, though some, such as BH3 and many of Al's, dimerise. Formulas show which atoms are joined, and no multiple bonds.", "method": {"program": "PySCF 2.15.1, in Gaussian basis sets with density fitting. Elements beyond Kr have scalar-relativistic core potentials, and lighter ones no relativity.", "search": "The learned potential OrbMol-v2 searched each molecule's shapes, conformers and spins. It sought the path from random guesses with the bonds half made, and by drawing the free molecules together, and followed each saddle down on both sides. Isomers of one complex are taken to interconvert freely.", "structures": "The lowest few forms of each molecule and the lowest path's saddles were relaxed in ωB97X-D3(BJ), in def2-TZVP with def2-SVP on C and H. So were that path's intermediates, and the reactants' complex and the deepest one where the potential binds them by over 34 kJ/mol, in one whole spin. That functional also gave the harmonic vibrations (by finite differences), the dipoles, the Mayer bond orders and the Hirshfeld charges, whose free atoms are spherical, spin-restricted Hartree–Fock ones.", "energies": "Single points on those structures in def2-TZVPD, with no counterpoise correction. ωB97M-V is the main method, and each molecule has the spin that is lowest in it. Open shells are unrestricted, and so is a singlet saddle, pair's complex or molecule with a partly filled d shell, where ωB97X-D3(BJ) finds that lower. Those states were tested for stability only in that functional, from which the others start. The d⁰ molecules of Cr, Ru and Os were tested too, unless a doubt says otherwise, but are taken as open shells only where all four functionals prefer that by 8 kJ/mol or more, since exact exchange favours it. Other singlet molecules are restricted and untested. r²SCAN has no exact exchange, and usually puts barriers too low. Spin–orbit coupling is left out, but for the levels of free O, OH and halogen atoms, which are from separate first-order PBE0 runs in our DFT code.", "thermal_terms": "Ideal gases at 1 bar, of rigid rotors with unscaled harmonic vibrations, each in one conformer. The entropy of modes under about 100 cm⁻¹ is damped by Grimme's formula. All the methods share these terms.", "rates": "Transition-state theory from the free reactants over each saddle, with Eckart's tunnelling. That is in series with their meeting, as hard spheres 5 Å across, and with the products' parting, by detailed balance with such a meeting (or for a single product, with its falling apart at kT/h). They're forward rates, in the limit of high pressure, with any complex in a steady state. An error of 10 kJ/mol changes one eightfold at 300 °C. The shared entropies' error can be tenfold too, and isn't in the spread."}, "known_errors": ["Against measurements on small molecules, ωB97M-V missed three of our five marks. Its reaction enthalpies are off by 7 kJ/mol on average (8%) in 27 cases with no transition metal, which passed, and by 20 (24%) in 14 with one, which missed. Its 16 rates of abstraction are off threefold on average, which passed. Its 12 other rates are off twentyfold, and their changes between like cases by 106%, which missed. The worst are its only two of transition metals: Ti(NMe2)4 with NH3 is ten million times too slow, for no known reason, and Fe(CO)4 with H2, which changes spin, 20,000 times too fast. Its 20 activation energies are off by 7 kJ/mol (42%), which missed. In that order CCSD(T), which lacks that Ti case, is off by 6%, 16%, elevenfold, eightfold and 21%. Four more cases have no calculated rate. Nearly all the rates are of silanes and germanes, and none is of Mo, W, Ru, Rh or Ir, nor of an exchange between centres, a silylation, an addition to an oxo or a transfer of O.", "In 47 random cases with a rate, most of them small, a separate search from other random starts gave one over ten times higher in 1 (2%), by 300,000 times, and over ten times lower in 2.", "DFT refines only the potential's lowest saddle for a stage, unless that fails. "], "molecules": {"Zr(N(CH3)2)4": {"spin": "singlet", "reacting_bonds": ["Zr–N 2.05 Å, order 0.90"], "charges_e": ["Zr +0.67"], "dipole_D": 0.02, "symmetry_number": 2}, "CH3OH": {"spin": "singlet", "reacting_bonds": ["H–O 0.96 Å, order 0.98"], "dipole_D": 1.78, "symmetry_number": 1}, "Zr(N(CH3)2)3(CH3O)": {"spin": "singlet", "reacting_bonds": ["Zr–O 1.95 Å, order 0.83"], "charges_e": ["Zr +0.70"], "dipole_D": 0.29, "symmetry_number": 3}, "HN(CH3)2": {"spin": "singlet", "reacting_bonds": ["H–N 1.01 Å, order 0.98"], "dipole_D": 1.07, "symmetry_number": 1}}, "reaction_enthalpy_at_298_K_kJ_mol": {"ωB97M-V": -72.3, "PW6B95-D3(BJ)": -71.1, "PBE0-D3(BJ)": -67.5, "r²SCAN-D4": -71.9, "range": "4.8 kJ/mol, 7% of their mean size", "signs": "agree"}, "of_which_zero_point_kJ_mol": 3.5, "reaction_entropy_at_298_K_J_mol_K": 16.3, "ωB97M-V_reaction_free_energy_at_1_bar_kJ_mol": {"100 °C": -78.2, "200 °C": -79.4, "300 °C": -80.6, "400 °C": -81.7}, "paths": [{"whole_spin": "singlet", "tries": 224, "path": "The lowest found. A lower one may exist.", "stages": [{"saddle_between": "the reactants' complex and the products' complex, by descents on the potential, whose saddle is like this one", "imaginary_mode_cm-1": "317i", "enthalpy_over_the_free_reactants_at_298_K_kJ_mol": {"ωB97M-V": -40.7, "PW6B95-D3(BJ)": -35.1, "PBE0-D3(BJ)": -41.0, "r²SCAN-D4": -44.2, "range": "9.1 kJ/mol, 23% of their mean size", "signs": "agree"}, "of_which_zero_point_kJ_mol": 0.6, "entropy_at_298_K_J_mol_K": -177.7, "parting": ["Zr–N 2.22 Å, order 0.61", "H–O 1.08 Å, order 0.66"], "forming": ["Zr–O 2.34 Å, order 0.38", "H–N 1.48 Å, order 0.24"], "charge_on_the_first_reactants_atoms_e": -0.02, "structure_Å": "Zr 0.00 0.00 0.00; C -0.29 1.03 2.93; H -1.26 0.54 2.75; H 0.19 0.53 3.80; H -0.47 2.08 3.21; N 0.54 0.93 1.74; C 1.85 1.54 1.93; H 2.42 1.05 2.74; H 1.77 2.61 2.18; H 2.44 1.46 1.00; C -2.17 2.13 -0.67; H -2.04 3.07 -1.24; H -3.24 1.85 -0.74; H -1.96 2.36 0.39; N -1.30 1.08 -1.14; C -1.53 0.71 -2.52; H -0.86 -0.11 -2.82; H -2.57 0.36 -2.69; H -1.35 1.55 -3.22; C 2.43 -2.04 0.14; H 2.05 -2.80 0.84; H 2.84 -1.21 0.74; H 3.28 -2.49 -0.41; N 1.40 -1.54 -0.77; C 0.82 -2.61 -1.56; H 0.04 -2.22 -2.23; H 0.35 -3.39 -0.93; H 1.58 -3.11 -2.20; C -0.93 -2.28 1.68; H 0.11 -2.06 1.98; H -1.54 -2.25 2.61; H -0.95 -3.33 1.31; N -1.40 -1.33 0.70; C -2.78 -1.56 0.33; H -3.10 -0.81 -0.41; H -3.46 -1.49 1.20; H -2.93 -2.56 -0.12; C 1.80 1.56 -2.51; H 1.14 2.44 -2.40; H 2.83 1.91 -2.71; H 1.46 0.98 -3.39; O 1.75 0.79 -1.33; H 1.86 -0.28 -1.40"}], "lowest_complexes_found": [{"what": "the products' complex", "enthalpy_over_the_free_reactants_at_298_K_kJ_mol": {"ωB97M-V": -137.6, "PW6B95-D3(BJ)": -130.3, "PBE0-D3(BJ)": -126.2, "r²SCAN-D4": -131.7, "range": "11.4 kJ/mol, 9% of their mean size", "signs": "agree"}, "entropy_at_298_K_J_mol_K": -167.7, "parting": ["Zr–N 2.51 Å, order 0.26", "H–O 2.82 Å, order 0.00"], "forming": ["Zr–O 1.99 Å, order 0.87", "H–N 1.02 Å, order 0.94"], "charge_on_the_first_reactants_atoms_e": 0.13}, {"what": "the reactants' complex", "enthalpy_over_the_free_reactants_at_298_K_kJ_mol": {"ωB97M-V": -46.0, "PW6B95-D3(BJ)": -40.1, "PBE0-D3(BJ)": -37.4, "r²SCAN-D4": -40.0, "range": "8.6 kJ/mol, 21% of their mean size", "signs": "agree"}, "entropy_at_298_K_J_mol_K": -163.0, "parting": ["Zr–N 2.08 Å, order 0.83", "H–O 0.97 Å, order 0.93"], "forming": ["Zr–O 2.46 Å, order 0.27", "H–N 2.58 Å, order 0.00"], "charge_on_the_first_reactants_atoms_e": -0.2}]}], "rates": {"°C": [100, 200, 300, 400], "log10_rate_constant_cm3_per_molecule_and_s": {"ωB97M-V": [-10.1, -11.0, -11.6, -12.0], "PW6B95-D3(BJ)": [-10.8, -11.6, -12.1, -12.4], "PBE0-D3(BJ)": [-10.0, -11.0, -11.6, -12.0], "r²SCAN-D4": [-9.7, -10.6, -11.3, -11.7], "range": [1.1, 1.0, 0.8, 0.7]}, "ωB97M-V_log10_chance_per_collision": [-0.7, -1.6, -2.3, -2.7], "ωB97M-V_limited_at_300_°C_by": "a saddle", "ωB97M-V_tunnelling_factor_at_the_highest_saddle": [1.0, 1.0, 1.0, 1.0]}, "doubts": ["Some of these results are doubtful; see the notes after them."], "notes_on_the_results": {"doubts": ["Its highest saddle lies below the free reactants in electronic energy, where transition-state theory overstates the rate. No barrier was sought on the way into the complex before it."]}, "run_times": ["search over shapes, conformers and spins, with the learned potential OrbMol-v2, 2 runs (33 to 37 atoms): 147 to 177 s each on 16 vCPUs (AMD EPYC).", "ωB97X-D3(BJ) relaxations and vibrations, and single points in four functionals, in PySCF, 2 runs (33 to 37 atoms): 2,515 to 5,723 s each on 16 vCPUs (AMD EPYC).", "search over shapes, conformers and spins, with the learned potential OrbMol-v2, 2 runs (6 to 10 atoms): 12 to 25 s each on 4 vCPUs (AMD EPYC).", "ωB97X-D3(BJ) relaxations and vibrations, and single points in four functionals, in PySCF, 2 runs (6 to 10 atoms): 31 to 95 s each on 4 vCPUs (AMD EPYC).", "search for a reaction's path, with the learned potential OrbMol-v2 (43 atoms): 2,881 s on 16 vCPUs (AMD EPYC).", "ωB97X-D3(BJ) saddle search and vibrations, and single points in four functionals, in PySCF (43 atoms): 8,415 s on 32 vCPUs (Intel Xeon).", "ωB97X-D3(BJ) relaxation of a complex, its vibrations, and single points in four functionals, in PySCF, 2 runs (43 atoms): 5,986 to 8,266 s each on 32 vCPUs (AMD EPYC).", "search for a reaction's path, with the learned potential OrbMol-v2 (43 atoms): 2,172 s on 32 vCPUs (AMD EPYC)."]}